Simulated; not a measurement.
{"formula": "K2Os3O5Cl7", "space_group": "C2/c", "property": "magnetic ground state among collinear orders", "method": {"name": "r²SCAN", "program": "dft", "known_error": "On oxides and halides that come out as metals without a U in our tests, it told rightly whether a magnet has a net moment or is an antiferromagnet in 25 of 44, and gave moments to 32 of 38 that have no magnetic order. Its competing phases and elements may have used any of our builds. Put on one zero, their energies agreed within 0.13 meV per atom in nine of ten, but about one magnetic run in fifty ended in another state."}, "notes": ["The moments are spins alone, and a site's is that within a sphere whose radius is about 0.4 of its atom's shortest bond.", "A label such as Os2 counts that element's sites, in the structure's order.", "The values with spin–orbit coupling rest on a further run, with no atom moved and the spins started along c. All the others leave it out.", "Without a U, r²SCAN can turn an insulating oxide or halide with moments into a metal.", "r²SCAN can give a metal moments that are too large, or that the real one lacks, and can choose the wrong order."], "caution": "Some of these results are doubtful; see the notes after them.", "values": {"magnetic_order": "antiferromagnetic", "kind_of_order_is_decided_in_this_method": true, "net_moment_μB_per_formula_unit": 0.0, "site_moments_μB": {"Os2": [0.2, -0.2], "O1": [0.12, -0.12], "O2": [0.21, -0.21], "O3": [0.11, -0.11]}, "with_spin_orbit": {"sizes_of_spin_moments_μB": {"Os": {"from": 0.0, "to": 0.17}, "O": 0.12}}, "without_it_on_the_same_k_points": {"sizes_of_spin_moments_μB": {"Os": {"from": 0.0, "to": 0.2}, "O": 0.15}}, "list_of_orders": [{"order": "the ground state's order (spins opposed in none of the Os2–Os2 pairs at 3.70 Å and all at 4.33 Å)", "energy_meV_per_magnetic_atom": -4.7}, {"order": "another order", "energy_meV_per_magnetic_atom": 0.0}, {"order": "parallel spins", "energy_meV_per_magnetic_atom": 0}, {"order": "spins opposed in all of the Os1–Os2 pairs at 3.66 Å, all of the Os2–Os2 pairs at 3.70 Å and none at 4.33 Å (0.2 μB on Os)", "energy_meV_per_magnetic_atom": 22}]}, "structure": {"cell": {"a": 16.619, "b": 8.496, "c": 10.487, "beta": 109.09}, "sites": [["K", "8f", 0.2223, 0.0331, 0.3629], ["Os", "4e", 0, 0.4416, 0.25], ["Os", "8f", 0.0014, 0.2104, 0.9569], ["O", "4a", 0, 0, 0], ["O", "8f", 0.0003, 0.2924, 0.12], ["O", "8f", 0.0006, 0.403, 0.8764], ["Cl", "4e", 0, 0.919, 0.25], ["Cl", "8f", 0.1499, 0.2023, 0.6234], ["Cl", "8f", 0.1524, 0.208, 0.0335], ["Cl", "8f", 0.1519, 0.436, 0.327]], "relaxed_in": "r²SCAN", "starting_structure": "a guess, made by putting other elements into another crystal's structure, and relaxing or resizing it with learned potentials"}, "ground_state": {"method": "r²SCAN", "program": "dft", "energy_above_hull_meV_per_atom": 0}, "notes_on_the_results": {"notes": ["By their coarse meshes of k-points, the list's energies can be several meV off.", "Spins are parallel out to 3.69 Å, and opposed in all of the Os2–Os2 pairs at 4.32 Å and in none at 5.01 Å. The pairs that O bridges at over 140° are Os–O–Os at 3.69 Å (180°), all parallel.", "This is the lowest state found from 20 collinear starts. The list's distances and energies, per magnetic atom, are from rougher runs with fewer k-points, on the structure relaxed from parallel spins. With the two compared states relaxed and with the full k-points, this state lies 4.0 meV per magnetic atom below parallel spins. The list leaves out the state without moments, which lies at +33. The atoms that count as magnetic here are 2/3 of the Os.", "Spin–orbit coupling takes the ground state's density of states at the Fermi level from 0.09 to 0.00 per eV per atom."]}}